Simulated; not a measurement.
{"reaction": "Nb(CH3)3Cl2 + BH3 → NbH(CH3)2Cl2 + BH2CH3", "what": "Exchange of ligands in the gas: CH3 on Nb changes places with H on the B of BH3.", "about": "One reaction of two uncharged molecules in the gas. The first is a precursor for atomic layer or chemical vapour deposition, a fragment of one or the product of its earlier exchanges, and the other a co-reactant, etchant, by-product or radical that it may meet. Such reactions run where doses overlap, and are only analogues of those on a surface. The reaction was listed by rule, so the same pair may react faster in another way, and its molecules may never have been made. Each is taken as a monomer, though some, such as BH3 and many of Al's, dimerise. Formulas show which atoms are joined, and no multiple bonds.", "method": {"program": "PySCF 2.15.1, in Gaussian basis sets with density fitting. Elements beyond Kr have scalar-relativistic core potentials, and lighter ones no relativity.", "search": "The learned potential OrbMol-v2 searched each molecule's shapes, conformers and spins. It sought the path from random guesses with the bonds half made, and by drawing the free molecules together, and followed each saddle down on both sides. Isomers of one complex are taken to interconvert freely.", "structures": "The lowest few forms of each molecule and the lowest path's saddles were relaxed in ωB97X-D3(BJ), in def2-TZVP with def2-SVP on C and H. So were that path's intermediates, and the reactants' complex and the deepest one where the potential binds them by over 34 kJ/mol, in one whole spin. That functional also gave the harmonic vibrations (by finite differences), the dipoles, the Mayer bond orders and the Hirshfeld charges, whose free atoms are spherical, spin-restricted Hartree–Fock ones.", "energies": "Single points on those structures in def2-TZVPD, with no counterpoise correction. ωB97M-V is the main method, and each molecule has the spin that is lowest in it. Open shells are unrestricted, and so is a singlet saddle, pair's complex or molecule with a partly filled d shell, where ωB97X-D3(BJ) finds that lower. Those states were tested for stability only in that functional, from which the others start. The d⁰ molecules of Cr, Ru and Os were tested too, unless a doubt says otherwise, but are taken as open shells only where all four functionals prefer that by 8 kJ/mol or more, since exact exchange favours it. Other singlet molecules are restricted and untested. r²SCAN has no exact exchange, and usually puts barriers too low. Spin–orbit coupling is left out, but for the levels of free O, OH and halogen atoms, which are from separate first-order PBE0 runs in our DFT code.", "CCSD(T)": "On restricted Hartree–Fock orbitals with a frozen core, in def2-TZVPP, plus MP2's change on going to def2-QZVPP. It isn't extrapolated to a complete basis. Transition metals' outer s and p shells, and the d shells of Ga to Br and In to I, are correlated in these valence bases with no counterpoise correction, which overbinds their saddles and complexes (by up to 26 kJ/mol, or 39%, in a few tests in MP2).", "thermal_terms": "Ideal gases at 1 bar, of rigid rotors with unscaled harmonic vibrations, each in one conformer. The entropy of modes under about 100 cm⁻¹ is damped by Grimme's formula. All the methods share these terms.", "rates": "Transition-state theory from the free reactants over each saddle, with Eckart's tunnelling. That is in series with their meeting, as hard spheres 5 Å across, and with the products' parting, by detailed balance with such a meeting (or for a single product, with its falling apart at kT/h). They're forward rates, in the limit of high pressure, with any complex in a steady state. An error of 10 kJ/mol changes one eightfold at 300 °C. The shared entropies' error can be tenfold too, and isn't in the spread."}, "known_errors": ["Against measurements on small molecules, ωB97M-V missed three of our five marks. Its reaction enthalpies are off by 7 kJ/mol on average (8%) in 27 cases with no transition metal, which passed, and by 20 (24%) in 14 with one, which missed. Its 16 rates of abstraction are off threefold on average, which passed. Its 12 other rates are off twentyfold, and their changes between like cases by 106%, which missed. The worst are its only two of transition metals: Ti(NMe2)4 with NH3 is ten million times too slow, for no known reason, and Fe(CO)4 with H2, which changes spin, 20,000 times too fast. Its 20 activation energies are off by 7 kJ/mol (42%), which missed. In that order CCSD(T), which lacks that Ti case, is off by 6%, 16%, elevenfold, eightfold and 21%. Four more cases have no calculated rate. Nearly all the rates are of silanes and germanes, and none is of Mo, W, Ru, Rh or Ir, nor of an exchange between centres, a silylation, an addition to an oxo or a transfer of O.", "In 47 random cases with a rate, most of them small, a separate search from other random starts gave one over ten times higher in 1 (2%), by 300,000 times, and over ten times lower in 2.", "DFT refines only the potential's lowest saddle for a stage, unless that fails. "], "molecules": {"Nb(CH3)3Cl2": {"spin": "singlet", "reacting_bonds": ["Nb–C 2.13 Å, order 1.13"], "charges_e": ["Nb +0.79"], "dipole_D": 0.05, "symmetry_number": 6}, "BH3": {"spin": "singlet", "reacting_bonds": ["B–H 1.20 Å, order 0.98"], "charges_e": ["B +0.18"], "dipole_D": 0.0, "symmetry_number": 6}, "NbH(CH3)2Cl2": {"spin": "singlet", "reacting_bonds": ["Nb–H 1.72 Å, order 0.97"], "charges_e": ["Nb +0.74"], "dipole_D": 1.85, "symmetry_number": 2}, "BH2CH3": {"spin": "singlet", "reacting_bonds": ["B–C 1.56 Å, order 1.16"], "charges_e": ["B +0.18"], "dipole_D": 0.71, "symmetry_number": 1}}, "reaction_enthalpy_at_298_K_kJ_mol": {"ωB97M-V": -25.3, "PW6B95-D3(BJ)": -25.0, "PBE0-D3(BJ)": -27.8, "r²SCAN-D4": -25.5, "CCSD(T)": -17.5, "range": "10.3 kJ/mol, 43% of their mean size", "signs": "agree"}, "of_which_zero_point_kJ_mol": 3.7, "reaction_entropy_at_298_K_J_mol_K": 28.7, "ωB97M-V_reaction_free_energy_at_1_bar_kJ_mol": {"100 °C": -36.4, "200 °C": -39.7, "300 °C": -43.0, "400 °C": -46.3}, "paths": [{"whole_spin": "singlet", "tries": 64, "path": "The lowest found. A lower one may exist.", "stages": [{"saddle_between": "the reactants' complex and an intermediate with both the old and the new bonds, by descents in DFT", "imaginary_mode_cm-1": "109i", "enthalpy_over_the_free_reactants_at_298_K_kJ_mol": {"ωB97M-V": 18.0, "PW6B95-D3(BJ)": 16.0, "PBE0-D3(BJ)": 15.3, "r²SCAN-D4": 17.9, "CCSD(T)": 19.5, "range": "4.2 kJ/mol, 24% of their mean size", "signs": "agree"}, "of_which_zero_point_kJ_mol": 12.4, "entropy_at_298_K_J_mol_K": -143.9, "parting": ["Nb–C 2.17 Å, order 1.06", "B–H 1.20 Å, order 0.91"], "forming": ["Nb–H 2.77 Å, order 0.07", "B–C 2.50 Å, order 0.13"], "charge_on_the_first_reactants_atoms_e": 0.08, "structure_Å": "Nb 0.00 0.00 0.00; C -0.32 0.45 -2.06; H -1.38 0.26 -2.29; H 0.32 -0.14 -2.72; H -0.12 1.53 -2.23; C 2.04 0.04 -0.68; H 2.41 0.99 -1.09; H 2.13 -0.75 -1.45; H 2.68 -0.25 0.18; C 0.83 1.49 1.34; H 1.86 1.32 1.72; H 0.15 1.72 2.17; H 0.93 2.40 0.72; Cl -1.97 1.19 0.37; Cl -0.40 -2.21 0.36; B 1.89 -0.17 2.87; H 1.41 0.33 3.84; H 1.26 -0.99 2.26; H 3.06 -0.06 2.64"}], "lowest_complexes_found": [{"what": "the products' complex", "enthalpy_over_the_free_reactants_at_298_K_kJ_mol": {"ωB97M-V": -144.6, "PW6B95-D3(BJ)": -158.3, "PBE0-D3(BJ)": -165.2, "r²SCAN-D4": -155.2, "range": "20.6 kJ/mol, 13% of their mean size", "signs": "agree"}, "entropy_at_298_K_J_mol_K": -167.0, "parting": ["Nb–C 3.81 Å, order 0.00", "B–H 1.28 Å, order 0.60"], "forming": ["Nb–H 1.96 Å, order 0.33", "B–C 1.57 Å, order 1.23"], "other_bonds_between_the_two": ["Nb–B 2.25 Å, order 0.64", "Nb–H 1.96 Å, order 0.33", "Nb–H 2.12 Å, order 0.24"], "charge_on_the_first_reactants_atoms_e": 0.1}, {"what": "the reactants' complex", "enthalpy_over_the_free_reactants_at_298_K_kJ_mol": {"ωB97M-V": -83.6, "PW6B95-D3(BJ)": -96.3, "PBE0-D3(BJ)": -98.2, "r²SCAN-D4": -87.9, "range": "14.6 kJ/mol, 16% of their mean size", "signs": "agree"}, "entropy_at_298_K_J_mol_K": -172.7, "parting": ["Nb–C 2.16 Å, order 1.17", "B–H 1.26 Å, order 0.68"], "forming": ["Nb–H 2.01 Å, order 0.27", "B–C 3.05 Å, order 0.00"], "other_bonds_between_the_two": ["Nb–B 2.33 Å, order 0.44", "Nb–H 2.01 Å, order 0.27", "Cl–B 1.86 Å, order 0.91"], "charge_on_the_first_reactants_atoms_e": 0.12}]}], "rates": {"°C": [100, 200, 300, 400], "log10_rate_constant_cm3_per_molecule_and_s": {"ωB97M-V": [-16.4, -15.6, -15.0, -14.6], "PW6B95-D3(BJ)": [-16.1, -15.4, -14.9, -14.5], "PBE0-D3(BJ)": [-16.0, -15.3, -14.8, -14.4], "r²SCAN-D4": [-16.4, -15.6, -15.0, -14.6], "CCSD(T)": [-16.6, -15.8, -15.2, -14.7], "range": [0.6, 0.5, 0.4, 0.3]}, "ωB97M-V_log10_chance_per_collision": [-7.2, -6.4, -5.9, -5.5], "ωB97M-V_limited_at_300_°C_by": "a saddle", "ωB97M-V_tunnelling_factor_at_the_highest_saddle": [1.0, 1.0, 1.0, 1.0]}, "doubts": ["Some of these results are doubtful; see the notes after them."], "notes_on_the_results": {"doubts": ["In DFT the singlet path stops at an intermediate, and the rest of the way wasn't followed, so a higher saddle may have been missed."]}, "run_times": ["search over shapes, conformers and spins, with the learned potential OrbMol-v2, 4 runs (4 to 15 atoms): 12 to 43 s each on 4 vCPUs (AMD EPYC, Intel Xeon).", "ωB97X-D3(BJ) relaxations and vibrations, and single points in four functionals, in PySCF, 3 runs (12 to 15 atoms): 364 to 934 s each on 8 vCPUs (AMD EPYC, Intel Xeon).", "ωB97X-D3(BJ) relaxations and vibrations, and single points in four functionals, in PySCF, 2 runs (4 to 7 atoms): 14 to 70 s each on 4 vCPUs (AMD EPYC, Intel Xeon).", "search for a reaction's path, with the learned potential OrbMol-v2 (19 atoms): 620 s on 16 vCPUs (AMD EPYC).", "ωB97X-D3(BJ) single points along a path, and a saddle search from its top, in PySCF (19 atoms): 4,286 s on 8 vCPUs (Intel Xeon).", "ωB97X-D3(BJ) relaxation of a complex, its vibrations, and single points in four functionals, in PySCF, 2 runs (19 atoms): 1,351 to 1,821 s each on 8 vCPUs (AMD EPYC, Intel Xeon).", "CCSD(T) in a triple-zeta basis, and MP2 in that and a quadruple-zeta one, in PySCF (19 atoms): 5,504 s on 32 vCPUs (AMD EPYC).", "CCSD(T) in a triple-zeta basis, and MP2 in that and a quadruple-zeta one, in PySCF, 2 runs (12 to 15 atoms): 1,125 to 2,659 s each on 16 vCPUs (AMD EPYC, Intel Xeon).", "CCSD(T) in a triple-zeta basis, and MP2 in that and a quadruple-zeta one, in PySCF, 2 runs (4 to 7 atoms): 5 to 24 s each on 4 vCPUs (AMD EPYC).", "search for forms with the ligands in other places, with the learned potential OrbMol-v2 (12 atoms): 25 s on 4 vCPUs (AMD EPYC)."]}